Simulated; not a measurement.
{"series": "Adsorption of the radicals CH3, NH2, OH and F on hydroxylated anatase TiO₂(001), with 4.7 terminal OH per nm²", "what_changes": "the element", "about": "These values are gathered from the members' own records, and the series may have further members that aren't given here. A pair of members is compared in the methods that have both. The methods disagree on it if two put it in opposite orders, each by more than any stated margin, and it's otherwise too close to tell if one is within that margin. Signs are counted likewise. A percentage is null where the mean size is within the margin. Agreement between methods doesn't show that they're right.", "quantities": [{"quantity": "adsorption energy, in eV", "methods_and_checks": ["Plane-wave PAW DFT, with one adsorbate in a periodic slab's cell. A learned potential proposed the poses, r²SCAN+rVV10 relaxed the best, and the other functionals took its lowest structure, which they relaxed again on metals and left as it was elsewhere, so another form may be lower in them. Each value is for the lowest structure found in which the adsorbate stays whole, counted from the clean slab and the free adsorbate, and is negative for binding. A member that reacted in every start, or in effect in its lowest structure, is missing. Reactions weren't searched for and no barrier was calculated, so a member with no remark on a lower product may be only metastable too. Members can also differ in their cell, as each one's coverage shows, and unlike surfaces in their slab's thickness and in how fully they're ended."], "members": [{"member": "CH3", "note": "0.8 per nm²; C bonded to the surface's O at 1.44 Å; this state may have a partly filled band, so its energy may depend more than usual on the coverage; its class is unchecked against measurements; its own record has a doubt", "r²SCAN+rVV10": -1.28, "rev-vdW-DF2": -1.49, "RPBE-D3": -1.32, "HSE06-D3": -1.2}, {"member": "NH2", "note": "0.8 per nm²; N bonded to the surface's Ti at 2.23 Å; its class is unchecked against measurements", "r²SCAN+rVV10": -0.69, "rev-vdW-DF2": -0.62, "RPBE-D3": -0.51, "HSE06-D3": -0.62, "ωB97M-V": -0.64}, {"member": "OH", "note": "0.8 per nm²; O bonded to the surface's Ti at 2.19 Å, reaching below the outermost atoms; its class is unchecked against measurements", "r²SCAN+rVV10": -0.91, "rev-vdW-DF2": -0.97, "RPBE-D3": -0.73, "HSE06-D3": -0.48, "ωB97M-V": -0.56}, {"member": "F", "note": "0.8 per nm²; F bonded to the surface's Ti at 1.91 Å, reaching below the outermost atoms; its class is unchecked against measurements", "r²SCAN+rVV10": -2.03, "rev-vdW-DF2": -2.06, "RPBE-D3": -1.74, "HSE06-D3": -1.52, "ωB97M-V": -1.74}], "agreement": {"margin": 0.05, "all methods": {"on_each_member's_sign": {"agree": 4, "disagree": 0}, "on_each_pair's_order": {"agree": 5, "disagree": 1}}, "rev-vdW-DF2 against r²SCAN+rVV10": {"on_each_member's_sign": {"agree": 4, "disagree": 0}, "on_each_pair's_order": {"agree": 6, "disagree": 0}, "mean_difference": -0.0575, "mean_absolute_difference_as_percent_of_the_mean_size": 7.5, "mean_absolute_difference_in_changes_between_members_as_percent_of_their_mean_size": 19.8}, "RPBE-D3 against r²SCAN+rVV10": {"on_each_member's_sign": {"agree": 4, "disagree": 0}, "on_each_pair's_order": {"agree": 6, "disagree": 0}, "mean_difference": 0.152, "mean_absolute_difference_as_percent_of_the_mean_size": 14.1, "mean_absolute_difference_in_changes_between_members_as_percent_of_their_mean_size": 22.6}, "HSE06-D3 against r²SCAN+rVV10": {"on_each_member's_sign": {"agree": 4, "disagree": 0}, "on_each_pair's_order": {"agree": 5, "disagree": 1}, "mean_difference": 0.272, "mean_absolute_difference_as_percent_of_the_mean_size": 22.2, "mean_absolute_difference_in_changes_between_members_as_percent_of_their_mean_size": 38.0}, "ωB97M-V against r²SCAN+rVV10": {"on_each_member's_sign": {"agree": 3, "disagree": 0}, "on_each_pair's_order": {"agree": 2, "disagree": 1}, "mean_difference": 0.23, "mean_absolute_difference_as_percent_of_the_mean_size": 19.0, "mean_absolute_difference_in_changes_between_members_as_percent_of_their_mean_size": 22.4}}}]}